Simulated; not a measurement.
{"subject": "Diffusion of the Co vacancy along the coincidence interface of B20 CoSi(001) with two sheets of graphene", "series": ["Vacancies, alone or with a guest, diffusing along the coincidence interface of B20 CoSi(001) with two sheets of graphene, in which the moving element changes", "Diffusion of the Co vacancy along interfaces of CoSi (B20), in which the liner or cap changes"], "method": "Plane-wave PAW r²SCAN+rVV10, at a cutoff of 510 eV, with no spin–orbit coupling, zero-point energy, tunnelling or entropy. The periodic cell has 156 sites and one defect, 8.7 Å from its images. Its size is fixed, as are the atoms at its second interface, 14.8 Å away through the CoSi and 6.5 Å on the other side. The sheets were kept from sliding as a whole. The perfect crystal's cell has 128 sites, and meshes that are about as dense. A learned potential proposed the defect's forms and the hops between them, some of several atoms at once, from 4.5 Å into the CoSi, where heights are negative, to 1.0 Å beyond the interface. An optimiser of ours then relaxed on r²SCAN+rVV10's forces the forms that might be lowest, and the forms and saddles of the lowest routes, aiming at 0.03 eV/Å, on 5 k-points and with a Gaussian smearing of 0.25 eV. Those runs had no spin. Hops in which atoms pass from site to site in a ring round the cell, or that take an antisite about half its width from the rest of the defect, were left out. Each relaxed hop was traced from end to end, in steps that move no atom by more than about 1 Å, so a short one may have no points but its ends and its top. No frequencies were calculated. Each energy is a single point on 34 k-points, with a search for lower electronic states, extrapolated from a smearing of 0.15 eV. There the program solves a few k-points and interpolates to the rest, and the search's trials take a coarser mesh. The other methods are such single points on r²SCAN+rVV10's deciding structures, on 34 k-points, scaled to their own volume of CoSi: rev-vdW-DF2 (390 eV, lengths × 1.0103) and RPBE+D4 (390 eV, lengths × 0.9977). Lengths, charges and moments are r²SCAN+rVV10's. A route is a chain of hops that carries the defect on without end, at least partly along the named direction, and its migration barrier is its highest point over that defect's lowest form. Either element could hop into the vacancy, making antisites near it (up to three in the search's starts), so the defect is any such group that lacks one Co atom, and it travels whole. Routes that need a second vacancy are left out. The clean interface has the crystal's composition, and a strongly bound defect may mean that a real one doesn't. Each migration barrier counts from the lowest state in its own cell, so where the interface binds the mover it can have a higher one than the crystal and still carry more.", "known_errors": "In random cases without a gap, a second search, twice as hard and on another potential, changed the easiest direction's value by 0.03 eV on average (2% of the mean value), and by over 0.1 eV in 4 of 32, and the other direction's by 0.02 eV on average (1% of the mean value), and by over 0.1 eV in 3 of 32. In tests, mostly of metals' grain boundaries, a new search in a cell of about twice the area changed the easiest direction's value by 0.15 eV on average (8% of the mean value), and by over 0.1 eV in 7 of 12, and the other direction's by 0.13 eV on average (6% of the mean value), and by over 0.1 eV in 3 of 11. One ordered boundary or interface at 0 K isn't a real one, which is more disordered and has many routes. ", "lab_check": "This sort missed its lab check, of activation energies along wires' interfaces. Differences between liners or caps were off by 0.39 eV, or 128% of their measured size. Real liners and caps are often amorphous, and ours are crystals.", "clean_interface": {"method": "r²SCAN+rVV10", "surface_cells_of_wire_and_partner": [4, 15], "angle_between_their_shortest_lattice_vectors_deg": 15.0, "wire_strain_percent": 0, "partner_principal_strains_percent": [0.8, -3.0], "wire_thickness_A": 14.8, "partner_thickness_A": 6.5, "wire_atoms_in_a_full_layer": 16, "wire_atoms_added_at_the_interface": 0, "wires_outer_layers": [{"atoms": 16, "spacing_from_the_partners_first_layer_A": 3.54}], "pairs_across_the_interface": {"Co-C": {"shortest_A": 3.15}, "Si-C": {"shortest_A": 3.19}}, "work_of_separation_J_m2": 0.43, "work_of_parting_one_layer_within_the_wire_J_m2": 3.85, "doubts": ["Some of these results are doubtful; see the notes after them."], "found_by": "learned potentials' searches over translations and the number of the wire's formula units, with the lowest forms relaxed in r²SCAN+rVV10. The orientation and termination were chosen, and the interface was kept sharp.", "notes_on_the_results": {"doubts": ["It has an electronic state 0.74 eV a cell below the one in which it was relaxed."]}}, "doubts": ["Some of these results are doubtful; see the notes after them."], "in_the_perfect_crystal": [{"defect": "the Co vacancy", "searched": {"PET-OMAT": {"starts": 277, "forms": 119, "paths": 26}, "r²SCAN+rVV10": {"forms": 8, "paths": 1}}, "forms": [{"form": "A", "emptiest_Co_site_before_it_was_emptied": {"neighbours_A": {"Si": [2.29, 2.31, 2.31, 2.31, 2.4, 2.4, 2.4], "Co": [2.69, 2.69, 2.69, 2.69, 2.69, 2.69]}, "next_atom_beyond_those_A": 3.58, "Voronoi_volume_A3": 10.4}, "nearest_atom_to_that_site_now_A": 2.18, "over_the_lowest_form_eV": {"r²SCAN+rVV10": 0.0}}, {"form": "B", "antisites": ["Co on Si, 2.4 Å from the empty site", "Si on Co, 2.7 Å from the empty site"], "element_of_the_empty_site": "Co", "emptiest_Co_site_before_it_was_emptied": {"neighbours_A": {"Si": [2.29, 2.31, 2.31, 2.31, 2.4, 2.4, 2.4], "Co": [2.69, 2.69, 2.69, 2.69, 2.69, 2.69]}, "next_atom_beyond_those_A": 3.58, "Voronoi_volume_A3": 10.4}, "nearest_atom_to_that_site_now_A": 2.12, "over_the_lowest_form_eV": {"r²SCAN+rVV10": 3.46}}, {"form": "C", "antisites": ["Co on Si, 2.4 Å from the empty site", "Si on Co, 2.7 Å from the empty site"], "element_of_the_empty_site": "Co", "emptiest_Co_site_before_it_was_emptied": {"neighbours_A": {"Si": [2.29, 2.31, 2.31, 2.31, 2.4, 2.4, 2.4], "Co": [2.69, 2.69, 2.69, 2.69, 2.69, 2.69]}, "next_atom_beyond_those_A": 3.58, "Voronoi_volume_A3": 10.4}, "nearest_atom_to_that_site_now_A": 2.03, "over_the_lowest_form_eV": {"r²SCAN+rVV10": 3.48}}, {"form": "D", "antisites": ["Si on Co, 4.5 Å from the empty site"], "element_of_the_empty_site": "Si", "emptiest_Si_site_before_it_was_emptied": {"neighbours_A": {"Co": [2.29, 2.31, 2.31, 2.31, 2.4, 2.4, 2.4], "Si": [2.71, 2.71, 2.71, 2.71, 2.71, 2.71]}, "next_atom_beyond_those_A": 3.58, "Voronoi_volume_A3": 10.5}, "nearest_atom_to_that_site_now_A": 2.33, "over_the_lowest_form_eV": {"r²SCAN+rVV10": 3.62}}, {"form": "E", "antisites": ["Si on Co, 4.2 Å from the empty site"], "element_of_the_empty_site": "Si", "emptiest_Si_site_before_it_was_emptied": {"neighbours_A": {"Co": [2.29, 2.31, 2.31, 2.31, 2.4, 2.4, 2.4], "Si": [2.71, 2.71, 2.71, 2.71, 2.71, 2.71]}, "next_atom_beyond_those_A": 3.58, "Voronoi_volume_A3": 10.5}, "nearest_atom_to_that_site_now_A": 2.35, "over_the_lowest_form_eV": {"r²SCAN+rVV10": 3.67}}, {"form": "F", "antisites": ["Co on Si, 2.4 Å from the empty site", "Si on Co, 3.9 Å from the empty site"], "element_of_the_empty_site": "Co", "emptiest_Co_site_before_it_was_emptied": {"neighbours_A": {"Si": [2.29, 2.31, 2.31, 2.31, 2.4, 2.4, 2.4], "Co": [2.69, 2.69, 2.69, 2.69, 2.69, 2.69]}, "next_atom_beyond_those_A": 3.58, "Voronoi_volume_A3": 10.4}, "nearest_atom_to_that_site_now_A": 2.13, "over_the_lowest_form_eV": {"r²SCAN+rVV10": 3.71}}], "main_hops": [{"hop": 1, "between_forms": ["A", "A"], "atoms_that_move_A": [["Co", 2.61]], "Co_at_the_top": {"neighbours_A": {"Si": [2.07, 2.24, 2.26, 2.29, 2.37], "Co": [2.37]}, "next_atom_beyond_those_A": 2.93, "Voronoi_volume_A3": 12.6, "Bader_charge_e": -0.65, "moment_muB": 0.79}, "top_over_its_two_ends_eV": {"r²SCAN+rVV10": [3.46, 3.46]}, "top_over_the_lowest_form_eV": {"r²SCAN+rVV10": 3.46}}], "lowest_route_in_any_direction": {"hops_in_a_repeat": 2, "repeat_A": 4.37, "highest_hop": 1, "migration_barrier_eV": {"r²SCAN+rVV10": 3.46, "rev-vdW-DF2": 3.07, "RPBE+D4": 3.46}}}], "at_the_interface": [{"defect": "the Co vacancy", "searched": {"PET-OMAT": {"starts": 794, "forms": 269, "paths": 673}, "r²SCAN+rVV10": {"forms": 12, "paths": 8, "further_tops_looked_at": 9}}, "forms": [{"form": "A", "emptiest_Co_site_before_it_was_emptied": {"height_A": -1.6, "neighbours_A": {"Si": [2.26, 2.27, 2.28, 2.33, 2.34], "Co": [2.59, 2.66, 2.72]}, "next_atom_beyond_those_A": 3.31, "Voronoi_volume_A3": 14.3}, "nearest_atom_to_that_site_now_A": 2.22, "over_the_lowest_form_eV": {"r²SCAN+rVV10": 0.0}}, {"form": "B", "emptiest_Co_site_before_it_was_emptied": {"height_A": -1.6, "neighbours_A": {"Si": [2.26, 2.27, 2.28, 2.32, 2.34], "Co": [2.6, 2.67, 2.71]}, "next_atom_beyond_those_A": 3.25, "Voronoi_volume_A3": 14.2}, "nearest_atom_to_that_site_now_A": 2.21, "over_the_lowest_form_eV": {"r²SCAN+rVV10": 0.02}}, {"form": "C", "emptiest_Co_site_before_it_was_emptied": {"height_A": -1.6, "neighbours_A": {"Si": [2.26, 2.27, 2.28, 2.33, 2.34], "Co": [2.59, 2.66, 2.72]}, "next_atom_beyond_those_A": 3.24, "Voronoi_volume_A3": 14.3}, "nearest_atom_to_that_site_now_A": 2.2, "over_the_lowest_form_eV": {"r²SCAN+rVV10": 0.04}}, {"form": "D", "emptiest_Co_site_before_it_was_emptied": {"height_A": -1.59, "neighbours_A": {"Si": [2.26, 2.27, 2.29, 2.33, 2.34], "Co": [2.61, 2.67, 2.72]}, "next_atom_beyond_those_A": 3.15, "Voronoi_volume_A3": 14.2}, "nearest_atom_to_that_site_now_A": 2.22, "over_the_lowest_form_eV": {"r²SCAN+rVV10": 0.08}}, {"form": "E", "emptiest_Co_site_before_it_was_emptied": {"height_A": -4.57, "neighbours_A": {"Si": [2.29, 2.31, 2.31, 2.32, 2.4, 2.4, 2.55], "Co": [2.65, 2.66, 2.68, 2.69, 2.7, 2.71]}, "next_atom_beyond_those_A": 3.47, "Voronoi_volume_A3": 10.6}, "nearest_atom_to_that_site_now_A": 2.18, "over_the_lowest_form_eV": {"r²SCAN+rVV10": 0.3}}, {"form": "F", "emptiest_Co_site_before_it_was_emptied": {"height_A": -3.7, "neighbours_A": {"Si": [2.29, 2.3, 2.32, 2.36, 2.39, 2.39, 2.4], "Co": [2.59, 2.65, 2.66, 2.68, 2.68, 2.73]}, "next_atom_beyond_those_A": 3.55, "Voronoi_volume_A3": 10.4}, "nearest_atom_to_that_site_now_A": 2.13, "over_the_lowest_form_eV": {"r²SCAN+rVV10": 0.47}}, {"form": "G", "emptiest_Co_site_before_it_was_emptied": {"height_A": -2.41, "neighbours_A": {"Si": [2.29, 2.29, 2.31, 2.32, 2.36, 2.38], "Co": [2.66, 2.66, 2.67, 2.71, 2.73]}, "next_atom_beyond_those_A": 3.55, "Voronoi_volume_A3": 12.4}, "nearest_atom_to_that_site_now_A": 2.18, "over_the_lowest_form_eV": {"r²SCAN+rVV10": 0.55}}, {"form": "H", "emptiest_Co_site_before_it_was_emptied": {"height_A": -2.41, "neighbours_A": {"Si": [2.29, 2.29, 2.31, 2.32, 2.36, 2.38], "Co": [2.66, 2.66, 2.66, 2.72, 2.73]}, "next_atom_beyond_those_A": 3.54, "Voronoi_volume_A3": 12.4}, "nearest_atom_to_that_site_now_A": 2.18, "over_the_lowest_form_eV": {"r²SCAN+rVV10": 0.55}}, {"form": "I", "emptiest_Co_site_before_it_was_emptied": {"height_A": -1.59, "neighbours_A": {"Si": [2.26, 2.27, 2.29, 2.33, 2.34], "Co": [2.61, 2.67, 2.72]}, "next_atom_beyond_those_A": 3.15, "Voronoi_volume_A3": 14.2}, "nearest_atom_to_that_site_now_A": 2.1, "host_atoms_well_off_their_sites": 1, "over_the_lowest_form_eV": {"r²SCAN+rVV10": 1.6}}, {"form": "J", "emptiest_Co_site_before_it_was_emptied": {"height_A": -1.59, "neighbours_A": {"Si": [2.26, 2.27, 2.29, 2.33, 2.34], "Co": [2.61, 2.67, 2.72]}, "next_atom_beyond_those_A": 3.15, "Voronoi_volume_A3": 14.2}, "nearest_atom_to_that_site_now_A": 2.18, "host_atoms_well_off_their_sites": 1, "over_the_lowest_form_eV": {"r²SCAN+rVV10": 1.65}}], "main_hops": [{"hop": 1, "between_forms": ["J", "C"], "atoms_that_move_A": [["Co", 2.54]], "Co_at_the_top": {"height_A": -0.41, "neighbours_A": {"C": [2.06, 2.22, 2.3, 2.6, 2.67], "Si": [2.26, 2.37], "Co": [2.49]}, "next_atom_beyond_those_A": 2.78, "Voronoi_volume_A3": 14.9, "Bader_charge_e": 0.26, "moment_muB": -1.33}, "top_over_its_two_ends_eV": {"r²SCAN+rVV10": [0.11, 1.72]}, "top_over_the_lowest_form_eV": {"r²SCAN+rVV10": 1.76}}, {"hop": 2, "between_forms": ["D", "I"], "atoms_that_move_A": [["Co", 2.55]], "Co_at_the_top": {"height_A": -0.5, "neighbours_A": {"C": [2.07, 2.27, 2.36], "Si": [2.26, 2.32], "Co": [2.45]}, "next_atom_beyond_those_A": 2.77, "Voronoi_volume_A3": 15.5, "Bader_charge_e": 0.23, "moment_muB": -1.37}, "top_over_its_two_ends_eV": {"r²SCAN+rVV10": [1.75, 0.23]}, "top_over_the_lowest_form_eV": {"r²SCAN+rVV10": 1.83}}, {"hop": 3, "between_forms": ["D", "J"], "atoms_that_move_A": [["Co", 2.91]], "Co_at_the_top": {"height_A": -0.49, "neighbours_A": {"C": [2.03, 2.37, 2.5], "Si": [2.13, 2.16]}, "next_atom_beyond_those_A": 2.6, "Voronoi_volume_A3": 15.8, "Bader_charge_e": -0.12, "moment_muB": 1.17}, "top_over_its_two_ends_eV": {"r²SCAN+rVV10": [1.8, 0.23]}, "top_over_the_lowest_form_eV": {"r²SCAN+rVV10": 1.88}}, {"hop": 4, "between_forms": ["I", "C"], "atoms_that_move_A": [["Co", 3.29]], "Co_at_the_top": {"height_A": -0.45, "neighbours_A": {"C": [2.12, 2.13, 2.47, 2.51], "Si": [2.14, 2.2]}, "next_atom_beyond_those_A": 2.85, "Voronoi_volume_A3": 15.2, "Bader_charge_e": -0.11, "moment_muB": 0.97}, "top_over_its_two_ends_eV": {"r²SCAN+rVV10": [0.29, 1.84]}, "top_over_the_lowest_form_eV": {"r²SCAN+rVV10": 1.88}}, {"hop": 5, "between_forms": ["A", "G"], "atoms_that_move_A": [["Co", 3.74]], "Co_at_the_top": {"height_A": -0.55, "neighbours_A": {"C": [2.13, 2.21], "Si": [2.16, 2.27]}, "next_atom_beyond_those_A": 2.54, "Voronoi_volume_A3": 15.2, "Bader_charge_e": -0.01, "moment_muB": 1.25}, "top_over_its_two_ends_eV": {"r²SCAN+rVV10": [2.22, 1.67]}, "top_over_the_lowest_form_eV": {"r²SCAN+rVV10": 2.22}}, {"hop": 6, "between_forms": ["A", "H"], "atoms_that_move_A": [["Co", 2.63]], "Co_at_the_top": {"height_A": -2.37, "neighbours_A": {"Si": [2.08, 2.24, 2.29, 2.38], "Co": [2.4]}, "next_atom_beyond_those_A": 2.83, "Voronoi_volume_A3": 15.9, "Bader_charge_e": -0.47, "moment_muB": -0.94}, "top_over_its_two_ends_eV": {"r²SCAN+rVV10": [2.31, 1.76]}, "top_over_the_lowest_form_eV": {"r²SCAN+rVV10": 2.31}}, {"hop": 7, "between_forms": ["H", "D"], "atoms_that_move_A": [["Co", 3.73]], "Co_at_the_top": {"height_A": -0.46, "neighbours_A": {"C": [2.07, 2.44, 2.44, 2.57], "Si": [2.12, 2.25]}, "next_atom_beyond_those_A": 2.85, "Voronoi_volume_A3": 15.7, "Bader_charge_e": -0.09, "moment_muB": -1.32}, "top_over_its_two_ends_eV": {"r²SCAN+rVV10": [1.78, 2.25]}, "top_over_the_lowest_form_eV": {"r²SCAN+rVV10": 2.33}}, {"hop": 8, "between_forms": ["D", "G"], "atoms_that_move_A": [["Co", 2.67]], "Co_at_the_top": {"height_A": -2.37, "neighbours_A": {"Si": [2.09, 2.24, 2.29, 2.39], "Co": [2.41]}, "next_atom_beyond_those_A": 2.82, "Voronoi_volume_A3": 15.7, "Bader_charge_e": -0.46, "moment_muB": -0.95}, "top_over_its_two_ends_eV": {"r²SCAN+rVV10": [2.29, 1.83]}, "top_over_the_lowest_form_eV": {"r²SCAN+rVV10": 2.37}}], "lowest_route_along_[100]": {"hops_in_a_repeat": 4, "repeat_A": {"[100]": 8.75, "[010]": 0.0}, "highest_hop": 4, "migration_barrier_eV": {"r²SCAN+rVV10": 1.88, "rev-vdW-DF2": 1.76, "RPBE+D4": 2.09}}, "lowest_route_along_[010]": {"hops_in_a_repeat": 4, "repeat_A": {"[100]": 8.75, "[010]": 8.75}, "highest_hop": 8, "migration_barrier_eV": {"r²SCAN+rVV10": 2.37, "rev-vdW-DF2": 2.23, "RPBE+D4": 2.47}}}], "result": {"in the perfect crystal": {"migration_barrier_eV": {"r²SCAN+rVV10": 3.46, "rev-vdW-DF2": 3.07, "RPBE+D4": 3.46}}, "along [100]": {"migration_barrier_eV": {"r²SCAN+rVV10": 1.88, "rev-vdW-DF2": 1.76, "RPBE+D4": 2.09}}, "along [010]": {"migration_barrier_eV": {"r²SCAN+rVV10": 2.37, "rev-vdW-DF2": 2.23, "RPBE+D4": 2.47}}, "segregation_energy_eV_negative_if_bound": {"r²SCAN+rVV10": -0.37, "rev-vdW-DF2": -0.54, "RPBE+D4": -0.68}, "easiest_top_over_the_lowest_state_in_the_perfect_crystal_eV": {"r²SCAN+rVV10": 1.51, "rev-vdW-DF2": 1.22, "RPBE+D4": 1.41}, "easiest_direction_less_the_perfect_crystal_eV": {"r²SCAN+rVV10": -1.58, "rev-vdW-DF2": -1.31, "RPBE+D4": -1.37}, "agreement": "The methods agree on the sign. In r²SCAN+rVV10, rev-vdW-DF2 and RPBE+D4 the migration barrier is lower along the interface. They span 0.27 eV, or 17% of the largest.", "with_the_segregation_energy_counted": {"about": "That difference plus the segregation energy is the change in the activation energy of the flux that this defect carries, while it's dilute and in equilibrium with the perfect crystal. A strongly bound one soon fills its sites, and then gains less. Another defect may carry more.", "easiest_direction_less_the_perfect_crystal_eV": {"r²SCAN+rVV10": -1.95, "rev-vdW-DF2": -1.85, "RPBE+D4": -2.05}, "agreement": "The methods agree on the sign. In r²SCAN+rVV10, rev-vdW-DF2 and RPBE+D4 that flux has a lower activation energy along the interface. They span 0.20 eV, or 10% of the largest."}, "log10_rates": {"about": "The common logarithm of (kT/h) exp(−E/kT), per second, with that migration barrier as E. The prefactor is assumed, and entropies and correlation are left out, so it may be off by a few powers of ten. It's for a defect that is already there.", "at_100_C": {"easiest direction": {"r²SCAN+rVV10": -12.5, "rev-vdW-DF2": -10.9, "RPBE+D4": -15.3, "spread": 4.4}, "perfect crystal": {"r²SCAN+rVV10": -33.8, "rev-vdW-DF2": -28.6, "RPBE+D4": -33.8, "spread": 5.2}}, "at_400_C": {"easiest direction": {"r²SCAN+rVV10": -0.9, "rev-vdW-DF2": -0.0, "RPBE+D4": -2.5, "spread": 2.5}, "perfect crystal": {"r²SCAN+rVV10": -12.8, "rev-vdW-DF2": -9.8, "RPBE+D4": -12.8, "spread": 3.0}}}}, "structures": {"of": "the Co vacancy, at the interface, relaxed in r²SCAN+rVV10", "cell_A": [[8.7486, 0.0, 0.0], [0.0, 8.7486, 0.0], [1.9064, 1.4703, 21.3063]], "interface_at_z_A": 10.65, "symbols": "Si Si Si Si Si Si Si Si C C C C C C C C C C C C C C C C C C C C C C C C C C C C C C Co Co Co Co Co Co Co Co Si Si Si Si Si Si Si Si Si Si Si Si Si Si Si Si Si Si Si Si Si Si Si Si Si Si Si Si Si Si Si Si Si Si Si Si Si Si Si Si C C C C C C C C C C C C C C C C C C C C C C C C C C C C C C Co Co Co Co Co Co Co Co Co Co Co Co Co Co Co Co Co Co Co Co Co Co Co Co Co Co Co Co Co Co Co Co Co Co Co Co Co Co Co", "lowest_form_A": [[2.72, 9.49, 18.76], [2.71, 5.11, 18.76], [7.09, 9.47, 18.76], [7.09, 5.1, 18.76], [5.71, 2.85, 19.35], [5.71, 7.23, 19.33], [10.09, 2.85, 19.35], [10.08, 7.22, 19.34], [1.84, 2.95, 15.55], [2.82, 3.93, 15.56], [2.43, 5.28, 15.56], [3.41, 6.26, 15.57], [3.01, 7.62, 15.57], [3.99, 8.6, 15.55], [3.59, 1.2, 15.54], [4.57, 2.18, 15.56], [4.18, 3.54, 15.57], [5.16, 4.51, 15.56], [4.76, 5.87, 15.55], [5.74, 6.85, 15.56], [5.34, 8.2, 15.56], [6.32, 9.18, 15.57], [5.92, 1.79, 15.56], [6.9, 2.76, 15.58], [6.51, 4.12, 15.56], [7.49, 5.1, 15.55], [7.09, 6.45, 15.57], [8.07, 7.43, 15.6], [7.68, 8.79, 15.59], [8.65, 9.76, 15.58], [8.26, 2.37, 15.58], [9.24, 3.35, 15.56], [8.84, 4.7, 15.56], [9.82, 5.68, 15.57], [9.43, 7.03, 15.6], [1.66, 8.01, 15.58], [10.01, 9.37, 15.57], [2.24, 1.6, 15.54], [3.53, 2.92, 18.77], [3.52, 7.29, 18.76], [7.9, 2.9, 18.75], [7.9, 7.28, 18.75], [4.87, 9.44, 19.57], [4.88, 5.07, 19.57], [9.25, 9.44, 19.57], [9.25, 5.07, 19.57], [3.52, 2.02, 20.86], [3.52, 6.4, 20.86], [7.9, 2.02, 20.86], [7.9, 6.39, 20.86], [2.98, 7.09, 0.37], [2.98, 2.72, 0.37], [7.35, 7.09, 0.37], [7.35, 2.72, 0.37], [0.79, 7.92, 1.75], [0.79, 3.55, 1.75], [5.16, 7.92, 1.75], [5.16, 3.55, 1.75], [3.8, 1.36, 2.56], [3.8, 5.73, 2.56], [8.17, 1.36, 2.56], [8.17, 5.74, 2.56], [1.61, 0.54, 3.94], [1.62, 4.92, 3.94], [5.98, 0.54, 3.94], [5.99, 4.91, 3.94], [2.98, 7.1, 4.75], [2.98, 2.72, 4.74], [7.35, 7.11, 4.75], [7.35, 2.72, 4.74], [0.78, 7.94, 6.16], [0.79, 3.56, 6.13], [5.16, 7.92, 6.13], [5.16, 3.55, 6.14], [3.78, 1.35, 6.95], [3.81, 5.72, 6.96], [8.16, 1.35, 6.95], [8.2, 5.74, 6.91], [1.56, 9.25, 8.43], [1.65, 4.89, 8.48], [5.92, 9.26, 8.36], [6.0, 4.87, 8.48], [2.99, 7.01, 9.07], [2.97, 2.64, 9.05], [7.35, 6.9, 9.02], [7.36, 2.76, 9.04], [1.72, 2.83, 12.23], [3.08, 2.44, 12.23], [2.3, 5.17, 12.23], [3.66, 4.77, 12.21], [2.89, 7.5, 12.25], [4.24, 7.1, 12.26], [3.47, 1.08, 12.23], [4.83, 9.44, 12.23], [4.06, 3.42, 12.23], [5.41, 3.02, 12.24], [4.64, 5.75, 12.24], [5.99, 5.35, 12.26], [5.22, 8.08, 12.25], [6.58, 7.69, 12.25], [5.8, 1.67, 12.24], [7.16, 1.27, 12.25], [6.39, 4.0, 12.26], [7.74, 3.6, 12.26], [6.97, 6.33, 12.27], [8.32, 5.94, 12.27], [7.55, 8.67, 12.25], [8.91, 8.27, 12.25], [8.14, 2.25, 12.25], [9.49, 1.86, 12.24], [8.72, 4.58, 12.25], [1.33, 4.19, 12.24], [9.3, 6.92, 12.26], [1.91, 6.52, 12.25], [1.14, 9.25, 12.24], [2.49, 8.85, 12.24], [2.64, 8.54, 20.86], [2.64, 4.16, 20.86], [7.02, 8.53, 20.85], [7.02, 4.16, 20.86], [3.86, 0.49, 0.42], [3.86, 4.86, 0.42], [8.23, 0.49, 0.42], [8.23, 4.87, 0.42], [1.66, 1.4, 1.71], [1.66, 5.78, 1.71], [6.03, 1.4, 1.71], [6.03, 5.78, 1.71], [2.93, 7.97, 2.61], [2.93, 3.59, 2.61], [7.3, 7.97, 2.61], [7.3, 3.59, 2.61], [0.74, 7.06, 3.9], [0.74, 2.68, 3.89], [5.12, 7.05, 3.89], [5.12, 2.68, 3.89], [3.84, 0.5, 4.79], [3.85, 4.87, 4.8], [8.21, 0.5, 4.79], [8.22, 4.88, 4.78], [1.66, 1.41, 6.07], [1.67, 5.79, 6.08], [6.02, 1.4, 6.08], [6.05, 5.8, 6.08], [2.93, 7.94, 6.96], [2.92, 3.58, 6.95], [7.3, 8.0, 7.0], [7.3, 3.6, 6.91], [0.77, 7.07, 8.26], [0.73, 2.63, 8.23], [5.16, 7.05, 8.27], [5.17, 2.66, 8.26], [3.77, 9.22, 9.06], [3.82, 4.83, 9.06], [8.24, 4.84, 8.98]], "top_of_the_easiest_route_A": [[2.72, 9.49, 18.76], [2.71, 5.11, 18.76], [7.09, 9.47, 18.76], [7.09, 5.1, 18.76], [5.71, 2.85, 19.35], [5.71, 7.23, 19.33], [10.09, 2.85, 19.35], [10.08, 7.22, 19.34], [1.84, 2.95, 15.55], [2.82, 3.93, 15.56], [2.43, 5.28, 15.56], [3.41, 6.26, 15.57], [3.01, 7.62, 15.57], [3.99, 8.6, 15.55], [3.59, 1.2, 15.54], [4.57, 2.18, 15.56], [4.18, 3.54, 15.57], [5.16, 4.51, 15.56], [4.76, 5.87, 15.55], [5.74, 6.85, 15.56], [5.34, 8.2, 15.56], [6.32, 9.18, 15.57], [5.92, 1.79, 15.56], [6.9, 2.76, 15.58], [6.51, 4.12, 15.56], [7.49, 5.1, 15.55], [7.09, 6.45, 15.57], [8.07, 7.43, 15.6], [7.68, 8.79, 15.59], [8.65, 9.76, 15.58], [8.26, 2.37, 15.58], [9.24, 3.35, 15.56], [8.84, 4.7, 15.56], [9.82, 5.68, 15.57], [9.43, 7.03, 15.6], [1.66, 8.01, 15.58], [10.01, 9.37, 15.57], [2.24, 1.6, 15.54], [3.53, 2.92, 18.77], [3.52, 7.29, 18.76], [7.9, 2.9, 18.75], [7.9, 7.28, 18.75], [4.87, 9.44, 19.57], [4.88, 5.07, 19.57], [9.25, 9.44, 19.57], [9.25, 5.07, 19.57], [3.53, 2.02, 20.87], [3.53, 6.4, 20.86], [7.9, 2.02, 20.86], [7.9, 6.39, 20.86], [2.98, 7.09, 0.37], [2.98, 2.72, 0.37], [7.35, 7.09, 0.37], [7.35, 2.72, 0.37], [0.8, 7.92, 1.75], [0.79, 3.55, 1.76], [5.17, 7.92, 1.75], [5.17, 3.54, 1.75], [3.8, 1.36, 2.56], [3.8, 5.73, 2.56], [8.18, 1.36, 2.56], [8.18, 5.73, 2.56], [1.62, 0.54, 3.94], [1.61, 4.91, 3.94], [5.99, 0.54, 3.94], [5.98, 4.91, 3.93], [2.98, 7.09, 4.74], [2.98, 2.73, 4.76], [7.36, 7.09, 4.74], [7.36, 2.74, 4.76], [0.8, 7.94, 6.12], [0.79, 3.56, 6.17], [5.17, 7.93, 6.13], [5.16, 3.55, 6.14], [3.82, 1.36, 6.94], [3.79, 5.72, 6.93], [8.22, 1.36, 6.92], [8.13, 5.74, 6.95], [1.67, 9.25, 8.49], [1.4, 4.9, 8.35], [6.03, 9.22, 8.46], [5.81, 4.84, 8.34], [2.94, 7.07, 9.06], [3.04, 2.53, 9.1], [7.32, 7.13, 9.05], [7.36, 2.5, 9.02], [1.72, 2.82, 12.2], [3.08, 2.42, 12.27], [2.31, 5.17, 12.13], [3.67, 4.76, 12.16], [2.89, 7.49, 12.26], [4.24, 7.1, 12.25], [3.47, 1.08, 12.29], [4.83, 9.43, 12.28], [4.06, 3.4, 12.23], [5.41, 3.01, 12.25], [4.64, 5.75, 12.2], [5.99, 5.35, 12.22], [5.22, 8.07, 12.28], [6.58, 7.68, 12.28], [5.81, 1.66, 12.28], [7.16, 1.26, 12.29], [6.38, 3.99, 12.23], [7.74, 3.6, 12.22], [6.97, 6.33, 12.24], [8.32, 5.93, 12.22], [7.55, 8.66, 12.29], [8.91, 8.26, 12.28], [8.14, 2.24, 12.26], [9.49, 1.84, 12.26], [8.71, 4.58, 12.17], [1.32, 4.18, 12.11], [9.3, 6.91, 12.24], [1.91, 6.52, 12.21], [1.14, 9.24, 12.28], [2.49, 8.85, 12.28], [2.64, 8.54, 20.86], [2.64, 4.16, 20.86], [7.02, 8.53, 20.85], [7.02, 4.16, 20.86], [3.86, 0.49, 0.42], [3.86, 4.86, 0.42], [8.23, 0.49, 0.42], [8.23, 4.86, 0.42], [1.66, 1.4, 1.71], [1.66, 5.77, 1.71], [6.04, 1.4, 1.71], [6.03, 5.77, 1.71], [2.93, 7.97, 2.61], [2.93, 3.59, 2.62], [7.31, 7.97, 2.61], [7.31, 3.59, 2.61], [0.75, 7.05, 3.89], [0.75, 2.68, 3.9], [5.12, 7.05, 3.88], [5.12, 2.68, 3.9], [3.85, 0.5, 4.8], [3.84, 4.87, 4.78], [8.23, 0.5, 4.79], [8.22, 4.87, 4.8], [1.69, 1.42, 6.08], [1.66, 5.77, 6.1], [6.07, 1.42, 6.07], [6.02, 5.77, 6.06], [2.93, 7.95, 6.93], [2.95, 3.6, 7.02], [7.31, 7.97, 6.9], [7.31, 3.62, 7.01], [0.72, 7.03, 8.22], [0.78, 2.68, 8.29], [5.11, 6.98, 8.26], [5.18, 2.66, 8.26], [3.87, 9.18, 9.01], [8.24, 9.2, 8.99], [10.99, 4.26, 10.21]]}, "notes_on_the_results": {"doubts": ["For the Co vacancy, at the interface: in r²SCAN+rVV10, the cell without the defect is magnetic, which may be an artefact.", "For the Co vacancy, at the interface: the final single point at its lowest form is magnetic, which lowers it by 0.63 eV in r²SCAN+rVV10, and it wasn't relaxed in that state.", "For the Co vacancy, at the interface: in RPBE+D4, the program warns that its dispersion energy at its highest point along [100] may not compare with other structures'.", "For the Co vacancy, at the interface: the final single point at its highest point along [100] is magnetic, which lowers it by 0.61 eV in r²SCAN+rVV10, and it wasn't relaxed in that state.", "For the Co vacancy, at the interface: in RPBE+D4, the program warns that its dispersion energy at its highest point along [010] may not compare with other structures'.", "For the Co vacancy, at the interface: the final single point at its highest point along [010] is magnetic, which lowers it by 0.73 eV in r²SCAN+rVV10, and it wasn't relaxed in that state.", "For the Co vacancy, in the perfect crystal: the final single point at its highest point in any direction may be in another electronic state than the one that was relaxed, or differ by its mesh. Its largest force is 0.53 eV/Å.", "r²SCAN gives CoSi moments here that are probably that functional's error, and which have moved its values at such interfaces by up to about 30%. So the other methods are the better guide."]}, "run_times": ["r²SCAN+rVV10 stresses of the perfect crystal, for its lattice, in the DFT code (8 atoms): 21 s on 16 vCPUs (AMD EPYC).", "search for forms and paths on the learned potential PET-OMAT, 2 runs (155 atoms): 2,440 to 5,696 s each on 16 vCPUs (AMD EPYC).", "r²SCAN+rVV10 relaxations of forms, paths and saddles in the DFT code, 28 runs (127 to 155 atoms): 214 to 5,419 s each on 8 vCPUs (AMD EPYC, AMD EPYC 9755, Intel Xeon).", "search for forms and paths on the learned potential PET-OMAT, 11 runs (127 to 155 atoms): 3 to 1,356 s each on 8 vCPUs (AMD EPYC, Intel Xeon).", "r²SCAN+rVV10 single point, with a search for lower electronic states, in the DFT code, 12 runs (155 atoms): 2,785 to 8,758 s each on 16 vCPUs (AMD EPYC 9755, Intel Xeon, Intel Xeon 6975P-C, Intel Xeon Platinum 8259CL, Intel Xeon Platinum 8488C).", "r²SCAN+rVV10 single point, with a search for lower electronic states, in the DFT code, 6 runs (155 atoms): 145 to 203 s each on one H100.", "rev-vdW-DF2 stresses of the perfect crystal, for its lattice, in the DFT code (8 atoms): 12 s on 16 vCPUs (AMD EPYC).", "rev-vdW-DF2 single point, with a search for lower electronic states, in the DFT code, 5 runs (155 atoms): 21 to 28 s each on one H100.", "rev-vdW-DF2 single point, with a search for lower electronic states, in the DFT code (155 atoms): 282 s on 16 vCPUs (Intel Xeon).", "RPBE+D4 stresses of the perfect crystal, for its lattice, in the DFT code (8 atoms): 8 s on 16 vCPUs (AMD EPYC).", "RPBE+D4 single point, with a search for lower electronic states, in the DFT code, 4 runs (155 atoms): 257 to 2,693 s each on 16 vCPUs (AMD EPYC, Intel Xeon).", "RPBE+D4 single point, with a search for lower electronic states, in the DFT code, 2 runs (155 atoms): 22 to 30 s each on one H100.", "r²SCAN+rVV10 single point, with a search for lower electronic states, in the DFT code, 9 runs (127 to 156 atoms): 35 to 107 s each on one H200.", "rev-vdW-DF2 single point, with a search for lower electronic states, in the DFT code, 4 runs (127 to 156 atoms): 20 to 21 s each on one H200.", "RPBE+D4 single point, with a search for lower electronic states, in the DFT code, 4 runs (127 to 156 atoms): 18 to 20 s each on one H200."]}